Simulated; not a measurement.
{"material": "C2/c V₂Se₉(110) on F-43m BeTe(110)", "family": "junctions of semiconductors and insulators", "design": {"substrate": "BeTe", "film": "V2Se9", "fit": 1}, "method": "One abrupt interface between two stoichiometric slabs in vacuum, at 0 K, with the film strained to the substrate. Indices are on the axes of each space group's standard setting. Each crystal was relaxed beforehand in r²SCAN+rVV10 in VASP. The learned potential PET-MAD ranked its faces and endings, and with D3 chose the arrangement, and but for magnetic metals and some other magnets set the film's thinning and inner displacements and each slab's far face, which DFT holds as they are. r²SCAN+rVV10 in our DFT code (PAW, 480 eV, dipole correction) relaxed up to 6 Å on each side of the interface, and the same atoms of each slab alone, for up to three pairs of endings. The values are those of the pair with the highest work of separation less the cost of its two cuts, which is the potential's less what the bare slabs gain in DFT. Band edges are those of the unstrained bulk crystals in HSE06, plus any spin–orbit shift from r²SCAN in VASP, lined up by the atoms' potentials in each slab's middle, and followed to the interface along any field there.", "check_against_measurements": {"summary": "The valence offsets were compared with published measurements on 103 pairs, whatever face was measured, and the conduction offsets on 40, many of them derived from measured gaps. They were 0.91 and 0.93 eV off (root mean square). Half of the valence offsets were within 0.38 eV, but 19 missed by over 1 eV, and the worst by 3.9 eV. Sorted afterwards, those with a face that is said to be made neutral by a partly filled plane, or with a warning of a field, did no better than predicting no change, and those with a gap of over 6 eV were about 1.2 eV off. The work and the dipole are unchecked. About a fifth of the library was added after this comparison: most of its magnets, ordered alloys and semimetals, every crystal of over 24 atoms, and those with Pr, Nd or a noble gas.", "properties": {"valence offset": {"bar": "missed, with a mean error in a change of 0.92 eV, against a bar of 0.35 and 1.76 for predicting no change", "least_change_taken_as_resolved": "0.95 eV"}, "conduction offset": {"bar": "missed, with a mean error in a change of 0.70 eV, against a bar of 0.35 and 1.42 for predicting no change", "least_change_taken_as_resolved": "0.95 eV"}}}, "known_limit": "Our DFT code often warns that a k-mesh, which is shifted off Γ, lacks the crystal's symmetry. For 107 bulk crystals with that warning, the HSE06 gaps were within 0.1 eV of VASP's. Its effect on the slabs is untested.", "warnings": ["Nothing tests how far the two crystals would react in time, or whether this interface could be grown. Other faces, endings or oxygen contents can give very different values."], "caution": "Some of these results are doubtful; see the notes after them.", "substrate": {"formula": "BeTe", "space_group": "F-43m", "lattice_lengths_A": [5.645, 5.645, 5.645], "face": "(110)", "cells_in_the_ending": 1, "outer_planes_before_relaxing": "BeTe, BeTe at 2.0 Å", "on_the_relaxed_bare_face": "each element's outermost atom lies at a depth of 0.0 Å for Te and 0.6 Å for Be", "hse06_gap_eV": 2.38, "r2scan_rvv10_gap_without_spin_orbit_coupling_eV": 2.3, "spin_orbit_coupling_included": true, "bare_ionisation_energy_eV": 5.42, "bare_electron_affinity_eV": 3.03}, "film": {"formula": "V2Se9", "space_group": "C2/c", "lattice_lengths_A": [10.542, 12.554, 8.15], "face": "(110)", "cells_in_the_ending": 1, "outer_planes_before_relaxing": "Se, Se at 0.7 Å, VSe at 1.1 Å, Se₄ at 2.4 Å (the cut goes through a plane of Se₂, and leaves it partly filled, with Se)", "on_the_relaxed_bare_face": "each element's outermost atom lies at a depth of 0.0 Å for Se and 1.8 Å for V", "note": "The lattice lengths are the unstrained crystal's, and the bare levels the strained film's.", "hse06_gap_eV": 1.53, "r2scan_rvv10_gap_without_spin_orbit_coupling_eV": 0.8, "spin_orbit_coupling_included": true, "bare_ionisation_energy_eV": 5.7, "bare_electron_affinity_eV": 4.16}, "fit": "2 cells of V₂Se₉(110) on 6 of BeTe(110), with [1-12] along [001], in 135.2 Å² and 252 atoms; the film is strained by +1.2% and +0.2% in the plane and −0.3% along its normal", "values": {"valence_offset_eV": -0.51, "conduction_offset_eV": -1.36, "work_of_separation_J_per_m2": 0.33, "shortest_distance_across_A": 2.2, "interface_dipole_eV": -0.23, "alignment": "staggered (type II), with the lower conduction edge in V₂Se₉ and the higher valence edge in BeTe"}, "standard_errors": {}, "definitions": {"valence_offset_eV": "The film's valence edge less the substrate's.", "conduction_offset_eV": "The film's conduction edge less the substrate's.", "work_of_separation_J_per_m2": "The energy to part the interface into two relaxed slabs, with the film still strained.", "shortest_distance_across_A": "The shortest distance between an atom of the substrate and one of the film.", "interface_dipole_eV": "How far joining raises the film's levels against the substrate's, from where a common vacuum level puts them."}, "search": ["the learned potential PET-MAD, with D3's dispersion, relaxed 32 placings, and has a work of separation of 0.37 J/m² for this one", "BeTe ends, before relaxing and in one cell of its face, in BeTe, BeTe at 2.0 Å", "V₂Se₉ ends, before relaxing and in one cell of its face, in Se, Se at 0.7 Å, VSe at 1.1 Å, Se₄ at 2.4 Å (the cut goes through a plane of Se₂, and leaves it partly filled, with Se)"], "other_endings": [], "bonding": "shortest distance across 2.20 Å (Se–Be, the film's atom first); contacts within 1.17 times their covalent radii and 0.7 Å of both atoms' shortest: Se–Be 1.5 per nm² at 2.20–2.22 Å, V–Te 0.7 per nm² at 2.93 Å", "structure": {"cell_A": [[0.0, 11.29, 0.0], [-11.975, 0.0, 0.0], [0.0, 0.0, 57.6]], "symbols": "Be Te Be Te Be Te Be Te Be Te Be Te Be Te Be Te Be Te Be Te Be Te Be Te Be Te Be Te Be Te Be Te Be Te Be Te Be Te Be Te Be Te Be Te Be Te Be Te Be Te Be Te Be Te Be Te Be Te Be Te Be Te Be Te Be Te Be Te Be Te Be Te Be Te Be Te Be Te Be Te Be Te Be Te Be Te Be Te Be Te Be Te Be Te Be Te Be Te Be Te Be Te Be Te Be Te Be Te Be Te Be Te Be Te Be Te Be Te Be Te Se Se V Se Se Se Se Se V Se Se Se Se V Se Se Se Se Se V Se Se Se Se V Se Se Se Se Se V Se Se Se Se V Se Se Se Se Se V Se Se Se Se V Se Se Se Se Se V Se Se Se Se V Se Se Se Se Se V Se Se Se Se V Se Se Se Se Se V Se Se Se Se V Se Se Se Se Se V Se Se Se Se V Se Se Se Se Se V Se Se Se Se V Se Se Se Se Se V Se Se Se Se V Se Se Se Se Se V Se Se Se Se V Se Se Se Se Se V Se Se", "substrate_atoms": 120, "positions_from_the_learned_potential_A": [[-5.98, 2.41, 7.62], [-7.98, 1.3, 6.98], [-7.98, 0.01, 9.06], [-5.98, 4.24, 9.14], [-5.99, 2.81, 11.13], [-7.98, 1.4, 11.11], [-7.98, 0.0, 13.1], [-5.99, 4.23, 13.1], [-5.99, 2.82, 15.1], [-7.98, 1.41, 15.1], [-7.98, 0.0, 17.1], [-5.99, 4.23, 17.1], [-5.99, 2.82, 19.09], [-7.98, 1.41, 19.09], [-8.0, 11.28, 21.07], [-6.02, 4.22, 21.07], [-5.97, 2.74, 23.03], [-8.02, 1.43, 23.06], [-8.08, 10.93, 24.63], [-5.83, 4.16, 24.97], [-5.98, 8.06, 7.62], [-7.98, 6.95, 6.98], [-7.98, 5.66, 9.06], [-5.98, 9.88, 9.14], [-5.99, 8.46, 11.13], [-7.98, 7.04, 11.11], [-7.98, 5.64, 13.1], [-5.99, 9.88, 13.1], [-5.99, 8.47, 15.1], [-7.98, 7.06, 15.1], [-7.98, 5.64, 17.1], [-5.99, 9.88, 17.1], [-5.99, 8.47, 19.09], [-7.98, 7.06, 19.09], [-8.0, 5.66, 21.11], [-5.99, 9.87, 21.09], [-6.04, 8.49, 23.15], [-7.99, 7.04, 23.13], [-7.85, 5.51, 25.05], [-6.08, 9.83, 25.22], [-1.99, 2.41, 7.62], [-3.99, 1.3, 6.98], [-3.99, 0.01, 9.06], [-1.99, 4.24, 9.14], [-1.99, 2.81, 11.13], [-3.99, 1.4, 11.11], [-3.99, 0.0, 13.1], [-2.0, 4.23, 13.1], [-2.0, 2.82, 15.1], [-3.99, 1.41, 15.1], [-3.99, 0.0, 17.1], [-2.0, 4.23, 17.1], [-2.0, 2.82, 19.09], [-3.99, 1.41, 19.09], [-3.98, 11.26, 21.05], [-2.0, 4.22, 21.09], [-1.96, 2.85, 23.15], [-3.97, 1.41, 23.02], [-4.11, 10.88, 24.53], [-1.92, 4.17, 25.24], [-1.99, 8.06, 7.62], [-3.99, 6.95, 6.98], [-3.99, 5.66, 9.06], [-1.99, 9.88, 9.14], [-1.99, 8.46, 11.13], [-3.99, 7.04, 11.11], [-3.99, 5.64, 13.1], [-2.0, 9.88, 13.1], [-2.0, 8.47, 15.1], [-3.99, 7.06, 15.1], [-3.99, 5.64, 17.1], [-2.0, 9.88, 17.1], [-2.0, 8.47, 19.09], [-3.99, 7.06, 19.09], [-4.02, 5.61, 21.05], [-1.97, 9.88, 21.04], [-2.01, 8.41, 22.97], [-4.02, 7.07, 22.99], [-3.85, 5.34, 24.58], [-2.18, 9.64, 24.99], [-9.97, 2.41, 7.62], [-11.97, 1.3, 6.98], [-11.97, 0.01, 9.06], [-9.98, 4.24, 9.14], [-9.98, 2.81, 11.13], [-11.97, 1.4, 11.11], [0.0, 0.0, 13.1], [-9.98, 4.23, 13.1], [-9.98, 2.82, 15.1], [-11.97, 1.41, 15.1], [-11.97, 0.0, 17.1], [-9.98, 4.23, 17.1], [-9.98, 2.82, 19.09], [0.0, 1.41, 19.09], [-11.96, 0.02, 21.1], [-9.98, 4.22, 21.1], [-10.01, 2.86, 23.18], [-0.01, 1.4, 23.12], [-0.19, 11.09, 24.97], [-9.91, 4.14, 25.24], [-9.97, 8.06, 7.62], [-11.97, 6.95, 6.98], [-11.97, 5.66, 9.06], [-9.98, 9.88, 9.14], [-9.98, 8.46, 11.13], [-11.97, 7.04, 11.11], [0.0, 5.64, 13.1], [-9.98, 9.88, 13.1], [-9.98, 8.47, 15.1], [-11.97, 7.06, 15.1], [-11.97, 5.64, 17.1], [-9.98, 9.88, 17.1], [-9.98, 8.47, 19.09], [0.0, 7.06, 19.09], [-11.97, 5.63, 21.07], [-9.98, 9.87, 21.1], [-9.98, 8.47, 23.14], [-11.96, 7.05, 23.05], [-11.89, 5.27, 24.63], [-10.07, 9.82, 25.18], [-5.38, 9.92, 50.62], [-5.78, 1.83, 49.79], [-6.82, 10.86, 48.93], [-6.78, 8.5, 49.48], [-4.02, 2.04, 48.24], [-8.56, 1.25, 48.56], [-2.19, 9.96, 48.04], [-5.94, 4.88, 48.1], [-6.44, 2.52, 47.43], [-8.96, 10.31, 47.78], [-5.68, 11.18, 47.0], [-1.73, 1.54, 45.96], [-5.34, 8.1, 45.98], [-7.03, 4.68, 45.84], [-7.66, 2.28, 45.26], [-5.44, 2.85, 45.15], [-10.9, 0.36, 45.03], [-3.3, 11.0, 44.97], [-7.39, 10.04, 43.85], [-6.5, 7.66, 43.74], [-1.62, 10.94, 43.34], [-2.6, 2.86, 42.64], [-4.43, 8.51, 42.65], [-5.4, 0.44, 41.95], [-6.51, 9.36, 41.55], [-5.64, 6.98, 41.44], [-3.71, 0.36, 40.34], [-8.09, 11.02, 40.26], [-7.59, 2.89, 40.05], [-5.37, 3.39, 40.1], [-5.96, 1.04, 39.44], [-7.66, 8.89, 39.35], [-5.27, 9.82, 39.32], [-1.16, 0.09, 37.95], [-10.75, 1.02, 37.92], [-6.44, 3.23, 37.83], [-7.04, 0.88, 37.17], [-4.81, 1.38, 37.22], [-4.32, 4.54, 37.01], [-2.72, 9.54, 36.95], [-6.8, 8.58, 35.82], [-11.9, 0.55, 35.71], [-7.02, 3.83, 35.32], [-2.01, 1.4, 34.61], [-9.83, 1.4, 34.63], [-4.82, 10.27, 33.93], [-5.93, 7.9, 33.53], [-5.05, 5.52, 33.42], [-3.07, 10.15, 32.37], [-7.46, 9.57, 32.3], [-6.81, 1.48, 32.17], [-4.58, 1.97, 31.91], [-5.32, 10.87, 31.44], [-1.1, 1.84, 31.28], [-4.68, 8.36, 31.31], [-6.59, 4.49, 30.23], [-9.31, 10.81, 29.78], [-5.93, 1.72, 29.82], [-6.47, 10.66, 29.2], [-4.22, 11.19, 29.21], [-4.02, 2.91, 28.38], [-8.4, 2.23, 29.37], [-5.41, 6.92, 27.44], [-5.7, 4.67, 28.15], [-6.94, 2.44, 27.55], [-0.9, 0.51, 26.94], [-11.36, 4.28, 50.62], [-11.77, 7.48, 49.79], [-0.83, 5.21, 48.93], [-0.79, 2.86, 49.48], [-10.01, 7.68, 48.24], [-2.58, 6.89, 48.56], [-8.17, 4.31, 48.04], [-11.93, 10.52, 48.1], [-0.46, 8.16, 47.43], [-2.97, 4.67, 47.78], [-11.67, 5.54, 47.0], [-7.72, 7.19, 45.96], [-11.32, 2.46, 45.98], [-1.05, 10.32, 45.84], [-1.67, 7.93, 45.26], [-11.42, 8.49, 45.15], [-4.91, 6.0, 45.03], [-9.29, 5.35, 44.97], [-1.4, 4.39, 43.85], [-0.52, 2.01, 43.74], [-7.61, 5.29, 43.34], [-8.59, 8.51, 42.64], [-10.41, 2.86, 42.65], [-11.39, 6.08, 41.95], [-0.53, 3.71, 41.55], [-11.63, 1.34, 41.44], [-9.7, 6.01, 40.34], [-2.1, 5.38, 40.26], [-1.61, 8.54, 40.05], [-11.35, 9.03, 40.1], [-11.95, 6.68, 39.44], [-1.67, 3.25, 39.35], [-11.26, 4.18, 39.32], [-7.15, 5.74, 37.95], [-4.77, 6.67, 37.92], [-0.45, 8.87, 37.83], [-1.05, 6.53, 37.17], [-10.8, 7.02, 37.22], [-10.31, 10.19, 37.01], [-8.7, 3.89, 36.95], [-0.81, 2.93, 35.82], [-5.92, 6.2, 35.71], [-1.04, 9.48, 35.32], [-8.0, 7.05, 34.61], [-3.84, 7.05, 34.63], [-10.8, 4.62, 33.93], [-11.91, 2.25, 33.53], [-11.04, 11.17, 33.42], [-9.06, 4.54, 32.38], [-1.52, 3.93, 32.27], [-1.01, 7.07, 32.13], [-10.76, 7.62, 32.09], [-11.36, 5.23, 31.48], [-7.08, 7.49, 31.27], [-10.7, 2.73, 31.35], [-0.66, 10.15, 30.31], [-3.44, 5.09, 29.1], [-11.9, 7.38, 29.89], [-0.44, 5.04, 29.18], [-10.19, 5.57, 29.31], [-9.75, 8.62, 28.93], [-2.3, 7.91, 28.96], [-10.98, 1.43, 27.94], [-11.35, 10.42, 28.48], [-0.44, 8.19, 27.57], [-7.63, 6.22, 27.15]], "relaxed_positions_A": [[-5.98, 2.41, 7.62], [-7.98, 1.3, 6.98], [-7.98, 0.01, 9.06], [-5.98, 4.24, 9.14], [-5.99, 2.81, 11.13], [-7.98, 1.4, 11.11], [-7.98, 0.0, 13.1], [-5.99, 4.23, 13.1], [-5.99, 2.82, 15.1], [-7.98, 1.41, 15.1], [-7.98, 0.0, 17.1], [-5.99, 4.23, 17.1], [-5.99, 2.82, 19.09], [-7.98, 1.41, 19.09], [-7.99, 11.29, 21.07], [-6.01, 4.22, 21.1], [-5.96, 2.73, 23.05], [-8.01, 1.42, 23.08], [-8.05, 10.94, 24.66], [-5.8, 4.24, 24.97], [-5.98, 8.06, 7.62], [-7.98, 6.95, 6.98], [-7.98, 5.66, 9.06], [-5.98, 9.88, 9.14], [-5.99, 8.46, 11.13], [-7.98, 7.04, 11.11], [-7.98, 5.64, 13.1], [-5.99, 9.88, 13.1], [-5.99, 8.47, 15.1], [-7.98, 7.06, 15.1], [-7.98, 5.64, 17.1], [-5.99, 9.88, 17.1], [-5.99, 8.47, 19.09], [-7.98, 7.06, 19.09], [-8.0, 5.66, 21.11], [-5.98, 9.88, 21.1], [-6.02, 8.5, 23.14], [-7.97, 7.05, 23.12], [-7.9, 5.53, 25.02], [-6.06, 9.81, 25.24], [-1.99, 2.41, 7.62], [-3.99, 1.3, 6.98], [-3.99, 0.01, 9.06], [-1.99, 4.24, 9.14], [-1.99, 2.81, 11.13], [-3.99, 1.4, 11.11], [-3.99, 0.0, 13.1], [-2.0, 4.23, 13.1], [-2.0, 2.82, 15.1], [-3.99, 1.41, 15.1], [-3.99, 0.0, 17.1], [-2.0, 4.23, 17.1], [-2.0, 2.82, 19.09], [-3.99, 1.41, 19.09], [-3.97, 11.27, 21.06], [-1.99, 4.23, 21.1], [-1.94, 2.86, 23.15], [-3.95, 1.42, 23.05], [-4.09, 10.89, 24.54], [-1.89, 4.18, 25.26], [-1.99, 8.06, 7.62], [-3.99, 6.95, 6.98], [-3.99, 5.66, 9.06], [-1.99, 9.88, 9.14], [-1.99, 8.46, 11.13], [-3.99, 7.04, 11.11], [-3.99, 5.64, 13.1], [-2.0, 9.88, 13.1], [-2.0, 8.47, 15.1], [-3.99, 7.06, 15.1], [-3.99, 5.64, 17.1], [-2.0, 9.88, 17.1], [-2.0, 8.47, 19.09], [-3.99, 7.06, 19.09], [-4.0, 5.61, 21.04], [-1.97, 9.89, 21.04], [-1.99, 8.43, 22.97], [-4.0, 7.09, 22.98], [-3.77, 5.38, 24.57], [-2.17, 9.65, 25.0], [-9.97, 2.41, 7.62], [-11.97, 1.3, 6.98], [-11.97, 0.01, 9.06], [-9.98, 4.24, 9.14], [-9.98, 2.81, 11.13], [-11.97, 1.4, 11.11], [0.0, 0.0, 13.1], [-9.98, 4.23, 13.1], [-9.98, 2.82, 15.1], [-11.97, 1.41, 15.1], [-11.97, 0.0, 17.1], [-9.98, 4.23, 17.1], [-9.98, 2.82, 19.09], [0.0, 1.41, 19.09], [-11.96, 0.03, 21.1], [-9.98, 4.22, 21.1], [-10.0, 2.86, 23.17], [-0.0, 1.4, 23.13], [-0.15, 11.08, 24.96], [-9.9, 4.13, 25.25], [-9.97, 8.06, 7.62], [-11.97, 6.95, 6.98], [-11.97, 5.66, 9.06], [-9.98, 9.88, 9.14], [-9.98, 8.46, 11.13], [-11.97, 7.04, 11.11], [0.0, 5.64, 13.1], [-9.98, 9.88, 13.1], [-9.98, 8.47, 15.1], [-11.97, 7.06, 15.1], [-11.97, 5.64, 17.1], [-9.98, 9.88, 17.1], [-9.98, 8.47, 19.09], [0.0, 7.06, 19.09], [-11.96, 5.64, 21.07], [-9.98, 9.88, 21.11], [-9.96, 8.49, 23.15], [-11.94, 7.06, 23.06], [-11.87, 5.31, 24.66], [-10.05, 9.81, 25.21], [-5.38, 9.97, 50.66], [-5.78, 1.88, 49.82], [-6.82, 10.91, 48.97], [-6.78, 8.56, 49.51], [-4.02, 2.09, 48.28], [-8.56, 1.3, 48.6], [-2.19, 10.01, 48.08], [-5.94, 4.93, 48.13], [-6.44, 2.57, 47.47], [-8.96, 10.37, 47.82], [-5.68, 11.23, 47.03], [-1.74, 1.59, 46.0], [-5.34, 8.16, 46.02], [-7.03, 4.73, 45.88], [-7.66, 2.33, 45.3], [-5.44, 2.9, 45.19], [-10.9, 0.41, 45.07], [-3.3, 11.05, 45.01], [-7.39, 10.09, 43.89], [-6.5, 7.71, 43.78], [-1.62, 10.99, 43.38], [-2.6, 2.91, 42.68], [-4.43, 8.56, 42.69], [-5.41, 0.49, 41.99], [-6.51, 9.41, 41.59], [-5.64, 7.03, 41.48], [-3.71, 0.41, 40.37], [-8.09, 11.07, 40.3], [-7.59, 2.95, 40.09], [-5.37, 3.44, 40.14], [-5.96, 1.09, 39.48], [-7.66, 8.95, 39.39], [-5.28, 9.87, 39.36], [-1.16, 0.15, 37.98], [-10.75, 1.08, 37.95], [-6.44, 3.28, 37.87], [-7.04, 0.93, 37.21], [-4.81, 1.43, 37.26], [-4.32, 4.59, 37.05], [-2.72, 9.59, 36.99], [-6.8, 8.63, 35.86], [-11.9, 0.61, 35.75], [-7.02, 3.89, 35.36], [-2.01, 1.45, 34.65], [-9.83, 1.45, 34.66], [-4.82, 10.32, 33.97], [-5.93, 7.95, 33.57], [-5.05, 5.57, 33.46], [-3.08, 10.21, 32.39], [-7.47, 9.59, 32.34], [-6.82, 1.5, 32.11], [-4.58, 1.99, 31.92], [-5.33, 10.89, 31.44], [-1.11, 1.86, 31.36], [-4.65, 8.4, 31.36], [-6.73, 4.23, 30.02], [-9.46, 10.84, 30.01], [-5.89, 1.73, 29.76], [-6.56, 10.69, 29.24], [-4.28, 11.12, 29.18], [-3.87, 2.85, 28.49], [-8.25, 2.4, 29.25], [-5.55, 6.89, 27.54], [-5.62, 4.54, 27.88], [-6.87, 2.31, 27.34], [-0.91, 0.46, 26.92], [-11.36, 4.33, 50.66], [-11.77, 7.53, 49.82], [-0.83, 5.27, 48.97], [-0.79, 2.91, 49.51], [-10.01, 7.74, 48.28], [-2.58, 6.94, 48.6], [-8.17, 4.37, 48.08], [-11.93, 10.58, 48.13], [-0.46, 8.22, 47.47], [-2.97, 4.72, 47.82], [-11.67, 5.59, 47.03], [-7.72, 7.24, 46.0], [-11.32, 2.51, 46.02], [-1.05, 10.38, 45.88], [-1.67, 7.98, 45.3], [-11.42, 8.55, 45.19], [-4.91, 6.05, 45.07], [-9.29, 5.4, 45.01], [-1.4, 4.44, 43.89], [-0.52, 2.07, 43.78], [-7.61, 5.35, 43.38], [-8.59, 8.56, 42.68], [-10.42, 2.91, 42.69], [-11.39, 6.13, 41.99], [-0.53, 3.76, 41.59], [-11.63, 1.39, 41.48], [-9.7, 6.06, 40.37], [-2.1, 5.43, 40.3], [-1.61, 8.59, 40.09], [-11.35, 9.09, 40.14], [-11.95, 6.74, 39.48], [-1.67, 3.3, 39.39], [-11.26, 4.23, 39.36], [-7.15, 5.79, 37.98], [-4.77, 6.72, 37.95], [-0.46, 8.93, 37.87], [-1.05, 6.58, 37.21], [-10.8, 7.08, 37.26], [-10.31, 10.24, 37.05], [-8.7, 3.94, 36.99], [-0.81, 2.98, 35.86], [-5.92, 6.25, 35.75], [-1.04, 9.53, 35.36], [-8.0, 7.1, 34.65], [-3.84, 7.1, 34.66], [-10.81, 4.67, 33.97], [-11.91, 2.3, 33.57], [-11.04, 11.22, 33.46], [-9.09, 4.66, 32.39], [-1.55, 3.98, 32.29], [-1.07, 7.11, 32.11], [-10.82, 7.69, 32.15], [-11.38, 5.31, 31.51], [-7.1, 7.49, 31.35], [-10.69, 2.81, 31.38], [-0.74, 10.08, 30.28], [-3.75, 5.08, 29.26], [-11.94, 7.51, 29.89], [-0.52, 5.13, 29.24], [-10.27, 5.65, 29.31], [-9.69, 8.72, 29.02], [-2.3, 7.94, 28.81], [-11.15, 1.47, 28.11], [-11.38, 10.42, 28.51], [-0.39, 8.18, 27.5], [-7.72, 6.15, 27.15]], "largest_force_eV_per_A": 0.069}, "notes_on_the_results": {"warnings": ["Alone, the slab of V₂Se₉ carries a field, by which its bare levels were moved 0.13 eV.", "Alone, the slab of V₂Se₉ has states deep in its gap, as a face that isn't fully reconstructed does. Its bare levels, the dipole and the work may therefore be far from a real surface's, and so may the line-up where the crystals hardly bond.", "The joined cell has next to no gap in r²SCAN, so the offsets depend on how the states there are filled."]}, "run_times": ["structure search with the learned potential PET-MAD and D3 (252 atoms): 548 s on 16 vCPUs (AMD EPYC).", "r²SCAN+rVV10 potentials and edges of a bulk crystal in our DFT code, 2 runs (2 to 22 atoms): 4 to 25 s each on 16 vCPUs (AMD EPYC, Intel Xeon).", "HSE06 band edges of a bulk crystal in our DFT code (2 atoms): 6 s on 16 vCPUs (Intel Xeon).", "HSE06 band edges of a bulk crystal in our DFT code (22 atoms): 12 s on 60 vCPUs (AMD EPYC).", "r²SCAN+rVV10 relaxation of a slab in our DFT code, 3 runs (120 to 252 atoms): 162 to 3,170 s each on 16 vCPUs (AMD EPYC, Intel Xeon).", "r²SCAN+rVV10 single point of a slab in our DFT code, 3 runs (120 to 252 atoms): 51 to 529 s each on 16 vCPUs (AMD EPYC, Intel Xeon)."]}